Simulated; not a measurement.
{"formula": "TaWB3", "space_group": "Cmcm", "property": "Bader charges", "method": {"name": "r²SCAN, with Bader's analysis of the density", "program": "our DFT code", "known_error": "In our tests on over 100 crystals, our DFT code's and VASP's mean charges of an element differed by 0.01 e in the median, and by about 0.3 e at most, in perchlorates, where our DFT code's match a calculation with all the electrons."}, "notes": ["A Bader charge is not an oxidation state: in a salt it's usually smaller, and in an alloy it also counts how the atoms share the space.", "Our own script averages the atoms' charges, and gives any maximum of the density on a bond between two like atoms of a non-metal or metalloid to those atoms.", "Electrons between the atoms, as in an electride, count as an atom's unless the density has a maximum there.", "The values leave out spin–orbit coupling."], "structure": {"cell": {"a": 3.237, "b": 19.171, "c": 3.096}, "sites": [["Ta", "4c", 0, 0.0709, 0.25], ["W", "4c", 0, 0.7984, 0.25], ["B", "4c", 0, 0.3823, 0.25], ["B", "4c", 0, 0.4768, 0.25], ["B", "4c", 0, 0.6701, 0.25]], "relaxed_in": "r²SCAN", "starting_structure": "a guess, made by putting other elements into a structure that a learned potential had relaxed, and scaling its cell"}, "values": {"mean_charges_e": {"Ta": 1.57, "W": 0.81, "B": -0.79}, "mean_basin_volumes_Å3": {"Ta": 11.0, "W": 13.0, "B": 8.0}}, "ground_state": {"method": "r²SCAN", "program": "our DFT code", "energy_above_hull_meV_per_atom": 30, "magnetic_order": "none"}, "run_times": {"this_property": ["Our DFT code, r²SCAN single point with Bader charges (10 atoms, 900 k-points): 40 s on 4 vCPUs (AMD EPYC)."]}}